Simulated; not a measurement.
{"series": "Selective deposition: HfCl₄ [hafnium tetrachloride] on a layer of each inhibitor on bare Rh(111)", "what_changes": "the inhibitor", "about": "These values are gathered from the members' own records, and the series may have further members that aren't given here. A pair of members is compared in the methods that have both. The methods disagree on it if two put it in opposite orders, each by more than any stated margin, and it's otherwise too close to tell if one is within that margin. Signs are counted likewise. A percentage is null where the mean size is within the margin. Agreement between methods doesn't show that they're right.", "quantities": [{"quantity": "the whole precursor's adsorption energy on the full layer, in eV", "methods_and_checks": ["Plane-wave PAW DFT on slabs in the DFT code. Learned potentials proposed the structures, r²SCAN+rVV10 converged them, and any other method is a single point on those. Energies have no zero-point terms. Each member has the fastest of its searched reactions, by transition-state theory at 250 °C and 10 Pa, so the sort can change along the series. A product can fall back until its by-product leaves, or until a further step uses it up, which is assumed to take a second. An H atom that splits off an arriving molecule on a metal is assumed not to return. The layer is one packing in a small periodic cell, on an ideal slab, and a missing molecule repeats in every cell. A real layer has a range of gaps, and boundaries and dirt, and can spread aside to make room. A co-reactant can also change it, as by hydrolysing a silane's remaining ligands. So these numbers don't say whether a real film grows. No barrier in a layer has been checked against a measurement. Forty cases on layers were searched again, from another seed and with twice the effort. In r²SCAN+rVV10, 76 bound states moved by 0.06 eV on average (5% of the binding), and three were lower by 0.2 to 0.9 eV. 126 reactions' tops moved by 0.15 eV (13% of their mean distance from the gas's level): 12 were lower by 0.2 to 1.3 eV, and 14 higher by 0.2 to 1.0. So the fastest rate at 250 °C moved over a hundredfold on 17 of 75 faces. Both searches share their potentials and their rules for sites, and can miss the same path. These are calculated steps on ideal slabs, and no forecast of whether or where a film grows, even where the methods agree. A rule that we built on such steps called 22 of 50 published cases of selective deposition rightly (44%), where always saying “no selectivity” gets 25."], "members": [{"member": "BuSH [butanethiol]", "r²SCAN+rVV10": -0.31, "rev-vdW-DF2": -0.22, "optB88-vdW": -0.38}, {"member": "SiMe₃(NMe₂) [(dimethylamino)trimethylsilane]", "note": "It binds more strongly beyond a barrier to its entry.", "r²SCAN+rVV10": -0.72, "rev-vdW-DF2": -0.62, "optB88-vdW": -0.86}, {"member": "aniline", "r²SCAN+rVV10": -1.06, "rev-vdW-DF2": -0.96, "optB88-vdW": -1.24}], "agreement": {"margin": 0.1, "all methods": {"on_each_member's_sign": {"agree": 3, "disagree": 0}, "on_each_pair's_order": {"agree": 3, "disagree": 0}}, "rev-vdW-DF2 against r²SCAN+rVV10": {"on_each_member's_sign": {"agree": 3, "disagree": 0}, "on_each_pair's_order": {"agree": 3, "disagree": 0}, "mean_difference": 0.0967, "mean_absolute_difference_as_percent_of_the_mean_size": 13.9, "mean_absolute_difference_in_changes_between_members_as_percent_of_their_mean_size": 1.3}, "optB88-vdW against r²SCAN+rVV10": {"on_each_member's_sign": {"agree": 3, "disagree": 0}, "on_each_pair's_order": {"agree": 3, "disagree": 0}, "mean_difference": -0.13, "mean_absolute_difference_as_percent_of_the_mean_size": 18.7, "mean_absolute_difference_in_changes_between_members_as_percent_of_their_mean_size": 14.7}}}, {"quantity": "the energy of the fastest reaction's top on the full layer, from the reactants, in eV", "methods_and_checks": ["Plane-wave PAW DFT on slabs in the DFT code. Learned potentials proposed the structures, r²SCAN+rVV10 converged them, and any other method is a single point on those. Energies have no zero-point terms. Each member has the fastest of its searched reactions, by transition-state theory at 250 °C and 10 Pa, so the sort can change along the series. A product can fall back until its by-product leaves, or until a further step uses it up, which is assumed to take a second. An H atom that splits off an arriving molecule on a metal is assumed not to return. The layer is one packing in a small periodic cell, on an ideal slab, and a missing molecule repeats in every cell. A real layer has a range of gaps, and boundaries and dirt, and can spread aside to make room. A co-reactant can also change it, as by hydrolysing a silane's remaining ligands. So these numbers don't say whether a real film grows. No barrier in a layer has been checked against a measurement. Forty cases on layers were searched again, from another seed and with twice the effort. In r²SCAN+rVV10, 76 bound states moved by 0.06 eV on average (5% of the binding), and three were lower by 0.2 to 0.9 eV. 126 reactions' tops moved by 0.15 eV (13% of their mean distance from the gas's level): 12 were lower by 0.2 to 1.3 eV, and 14 higher by 0.2 to 1.0. So the fastest rate at 250 °C moved over a hundredfold on 17 of 75 faces. Both searches share their potentials and their rules for sites, and can miss the same path. These are calculated steps on ideal slabs, and no forecast of whether or where a film grows, even where the methods agree. A rule that we built on such steps called 22 of 50 published cases of selective deposition rightly (44%), where always saying “no selectivity” gets 25."], "members": [{"member": "BuSH [butanethiol]", "note": "[C₄H₉S]* + HfCl₄ → Cl* + [C₄H₉S]HfCl₃, where the inhibitor's group is in square brackets. Its top is a constrained structure, and no saddle. ", "r²SCAN+rVV10": 3.37, "rev-vdW-DF2": 3.55, "optB88-vdW": 3.16}, {"member": "SiMe₃(NMe₂) [(dimethylamino)trimethylsilane]", "note": "HfCl₄ → HfCl₄*, between the inhibitors. Its top is a constrained structure, and no saddle. Somewhere on its path inhibitors have moved across the face, with no barrier calculated for that.", "r²SCAN+rVV10": -0.19, "rev-vdW-DF2": 0.09, "optB88-vdW": -0.06}, {"member": "aniline", "note": "[C₆H₆N]* + HfCl₄ → Cl* + [C₆H₆N]HfCl₃, where the inhibitor's group is in square brackets. Its top is a constrained structure, and no saddle.", "r²SCAN+rVV10": -0.87, "rev-vdW-DF2": -0.58, "optB88-vdW": -0.81}], "agreement": {"margin": 0.1, "all methods": {"on_each_member's_sign": {"agree": 2, "disagree": 0, "too_close_to_tell": 1}, "on_each_pair's_order": {"agree": 3, "disagree": 0}}, "rev-vdW-DF2 against r²SCAN+rVV10": {"on_each_member's_sign": {"agree": 2, "disagree": 0, "too_close_to_tell": 1}, "on_each_pair's_order": {"agree": 3, "disagree": 0}, "mean_difference": 0.25, "mean_absolute_difference_as_percent_of_the_mean_size": 16.9, "mean_absolute_difference_in_changes_between_members_as_percent_of_their_mean_size": 2.6}, "optB88-vdW against r²SCAN+rVV10": {"on_each_member's_sign": {"agree": 2, "disagree": 0, "too_close_to_tell": 1}, "on_each_pair's_order": {"agree": 3, "disagree": 0}, "mean_difference": -0.00667, "mean_absolute_difference_as_percent_of_the_mean_size": 9.0, "mean_absolute_difference_in_changes_between_members_as_percent_of_their_mean_size": 8.0}}}, {"quantity": "the whole precursor's adsorption energy on the layer with one molecule missing, in eV", "methods_and_checks": ["Plane-wave PAW DFT on slabs in the DFT code. Learned potentials proposed the structures, r²SCAN+rVV10 converged them, and any other method is a single point on those. Energies have no zero-point terms. Each member has the fastest of its searched reactions, by transition-state theory at 250 °C and 10 Pa, so the sort can change along the series. A product can fall back until its by-product leaves, or until a further step uses it up, which is assumed to take a second. An H atom that splits off an arriving molecule on a metal is assumed not to return. The layer is one packing in a small periodic cell, on an ideal slab, and a missing molecule repeats in every cell. A real layer has a range of gaps, and boundaries and dirt, and can spread aside to make room. A co-reactant can also change it, as by hydrolysing a silane's remaining ligands. So these numbers don't say whether a real film grows. No barrier in a layer has been checked against a measurement. Forty cases on layers were searched again, from another seed and with twice the effort. In r²SCAN+rVV10, 76 bound states moved by 0.06 eV on average (5% of the binding), and three were lower by 0.2 to 0.9 eV. 126 reactions' tops moved by 0.15 eV (13% of their mean distance from the gas's level): 12 were lower by 0.2 to 1.3 eV, and 14 higher by 0.2 to 1.0. So the fastest rate at 250 °C moved over a hundredfold on 17 of 75 faces. Both searches share their potentials and their rules for sites, and can miss the same path. These are calculated steps on ideal slabs, and no forecast of whether or where a film grows, even where the methods agree. A rule that we built on such steps called 22 of 50 published cases of selective deposition rightly (44%), where always saying “no selectivity” gets 25."], "members": [{"member": "BuSH [butanethiol]", "r²SCAN+rVV10": -0.38, "rev-vdW-DF2": -0.34, "optB88-vdW": -0.52}, {"member": "SiMe₃(NMe₂) [(dimethylamino)trimethylsilane]", "r²SCAN+rVV10": -2.47, "rev-vdW-DF2": -2.03, "optB88-vdW": -2.03}, {"member": "aniline", "r²SCAN+rVV10": -1.95, "rev-vdW-DF2": -1.55, "optB88-vdW": -1.62}], "agreement": {"margin": 0.1, "all methods": {"on_each_member's_sign": {"agree": 3, "disagree": 0}, "on_each_pair's_order": {"agree": 3, "disagree": 0}}, "rev-vdW-DF2 against r²SCAN+rVV10": {"on_each_member's_sign": {"agree": 3, "disagree": 0}, "on_each_pair's_order": {"agree": 3, "disagree": 0}, "mean_difference": 0.293, "mean_absolute_difference_as_percent_of_the_mean_size": 18.3, "mean_absolute_difference_in_changes_between_members_as_percent_of_their_mean_size": 19.1}, "optB88-vdW against r²SCAN+rVV10": {"on_each_member's_sign": {"agree": 3, "disagree": 0}, "on_each_pair's_order": {"agree": 3, "disagree": 0}, "mean_difference": 0.21, "mean_absolute_difference_as_percent_of_the_mean_size": 19.0, "mean_absolute_difference_in_changes_between_members_as_percent_of_their_mean_size": 27.8}}}, {"quantity": "the energy of the fastest reaction's top on the layer with one molecule missing, from the reactants, in eV", "methods_and_checks": ["Plane-wave PAW DFT on slabs in the DFT code. Learned potentials proposed the structures, r²SCAN+rVV10 converged them, and any other method is a single point on those. Energies have no zero-point terms. Each member has the fastest of its searched reactions, by transition-state theory at 250 °C and 10 Pa, so the sort can change along the series. A product can fall back until its by-product leaves, or until a further step uses it up, which is assumed to take a second. An H atom that splits off an arriving molecule on a metal is assumed not to return. The layer is one packing in a small periodic cell, on an ideal slab, and a missing molecule repeats in every cell. A real layer has a range of gaps, and boundaries and dirt, and can spread aside to make room. A co-reactant can also change it, as by hydrolysing a silane's remaining ligands. So these numbers don't say whether a real film grows. No barrier in a layer has been checked against a measurement. Forty cases on layers were searched again, from another seed and with twice the effort. In r²SCAN+rVV10, 76 bound states moved by 0.06 eV on average (5% of the binding), and three were lower by 0.2 to 0.9 eV. 126 reactions' tops moved by 0.15 eV (13% of their mean distance from the gas's level): 12 were lower by 0.2 to 1.3 eV, and 14 higher by 0.2 to 1.0. So the fastest rate at 250 °C moved over a hundredfold on 17 of 75 faces. Both searches share their potentials and their rules for sites, and can miss the same path. These are calculated steps on ideal slabs, and no forecast of whether or where a film grows, even where the methods agree. A rule that we built on such steps called 22 of 50 published cases of selective deposition rightly (44%), where always saying “no selectivity” gets 25."], "members": [{"member": "BuSH [butanethiol]", "note": "[C₄H₉S]* + HfCl₄ → Cl* + [C₄H₉S]HfCl₃, where the inhibitor's group is in square brackets. Its top is a constrained structure, and no saddle.", "r²SCAN+rVV10": 2.24, "rev-vdW-DF2": 2.55, "optB88-vdW": 2.55}, {"member": "SiMe₃(NMe₂) [(dimethylamino)trimethylsilane]", "note": "HfCl₄ → HfCl₃* + Cl*.", "r²SCAN+rVV10": -2.2, "rev-vdW-DF2": -1.77, "optB88-vdW": -1.81}, {"member": "aniline", "note": "No further reaction was searched, since in the learned potential the precursor reacts freely with the face itself. The products of scission of its Hf–Cl bond didn't keep their bonds as DFT relaxed them."}], "agreement": {"margin": 0.1, "all methods": {"on_each_member's_sign": {"agree": 2, "disagree": 0}, "on_each_pair's_order": {"agree": 1, "disagree": 0}}, "rev-vdW-DF2 against r²SCAN+rVV10": {"on_each_member's_sign": {"agree": 2, "disagree": 0}, "on_each_pair's_order": {"agree": 1, "disagree": 0}, "mean_difference": 0.37, "mean_absolute_difference_as_percent_of_the_mean_size": 16.7, "mean_absolute_difference_in_changes_between_members_as_percent_of_their_mean_size": 2.7}, "optB88-vdW against r²SCAN+rVV10": {"on_each_member's_sign": {"agree": 2, "disagree": 0}, "on_each_pair's_order": {"agree": 1, "disagree": 0}, "mean_difference": 0.35, "mean_absolute_difference_as_percent_of_the_mean_size": 15.8, "mean_absolute_difference_in_changes_between_members_as_percent_of_their_mean_size": 1.8}}}]}